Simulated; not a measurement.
{"formula": "Mo3Mn3Si2", "space_group": "R32", "property": "altermagnetism and spin splitting", "method": {"name": "r²SCAN", "program": "dft", "known_error": "Its classing of a given order agreed with a second analysis for all 137 antiferromagnets in our tests, so it is as sure as the calculated order and structure."}, "notes": ["The remaining notes are on the crystal's structure and ground state.", "r²SCAN can give a metal moments that are too large, or that the real one lacks, and can choose the wrong order."], "caution": "The crystal's structure or ground state is in some doubt; see the notes after the results.", "values": {"is_altermagnet": false, "largest_spin_moment_within_a_sphere_μB": 2.6}, "structure": {"cell": {"a": 6.698, "c": 8.309}, "sites": [["Mo", "9d", 0.7522, 0, 0], ["Mn", "9e", 0.2509, 0, 0.5], ["Si", "6c", 0, 0, 0.2563]], "relaxed_in": "r²SCAN", "starting_structure": "a guess, made by putting other elements into another crystal's structure, and relaxing or resizing it with learned potentials"}, "ground_state": {"method": "r²SCAN", "program": "dft", "energy_above_hull_meV_per_atom": 140, "magnetic_order": "antiferromagnetic"}, "notes_on_the_results": {"notes": ["In the calculated order, spins are opposed in 2/3 of the Mn–Mn pairs at 2.91 Å and in none at 2.93 Å. The real crystal's pattern can be another.", "It isn't an altermagnet, since a translation takes one spin's atoms to the other's, which makes the two spins' bands the same at every k-point. None of the orders that were searched is one.", "The remaining notes are on the crystal's structure and ground state.", "In its magnetic order, a distortion strains the crystal by up to 0.7% and shifts atoms by up to 0.03 Å, which is averaged out in the structure that is given."]}}